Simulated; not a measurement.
{"series": "3 layers of WSe₂, stacked as AbA BcB CaC", "what_changes": "the vertical field", "about": "These values are gathered from the members' own records, and the series may have further members that aren't given here. A pair of members is compared in the methods that have both. The methods disagree on it if two put it in opposite orders, each by more than any stated margin, and it's otherwise too close to tell if one is within that margin. Signs are counted likewise. A percentage is null where the mean size is within the margin. Agreement between methods doesn't show that they're right.", "quantities": [{"quantity": "the gap in the stack, in eV", "methods_and_checks": ["Plane-wave PAW DFT in VASP, for free-standing layers with static nuclei, each in its method's own structure. Any values in HSE06 or the RPA are instead single points on the r²SCAN+rVV10 structures. Each layer's type of structure is assumed, and it may never have been made in that form. A stacking's letters are its planes' sites from the bottom, with capitals for the anions and a space between layers. A step is the electrostatic potential in the vacuum above less that below. The response to a field wasn't checked against measurements. The atoms are held."], "members": [{"member": "−2 V/nm", "r²SCAN+rVV10": 1.272, "rev-vdW-DF2": 1.137, "LDA": 1.09, "HSE06": 1.626}, {"member": "−1 V/nm", "r²SCAN+rVV10": 1.369, "rev-vdW-DF2": 1.176, "LDA": 1.109}, {"member": "−0.4 V/nm", "r²SCAN+rVV10": 1.378, "rev-vdW-DF2": 1.177, "LDA": 1.105}, {"member": "0 V/nm", "r²SCAN+rVV10": 1.37, "rev-vdW-DF2": 1.168, "LDA": 1.095, "HSE06": 1.771}, {"member": "+0.4 V/nm", "r²SCAN+rVV10": 1.351, "rev-vdW-DF2": 1.152, "LDA": 1.081}, {"member": "+1 V/nm", "r²SCAN+rVV10": 1.291, "rev-vdW-DF2": 1.115, "LDA": 1.05}, {"member": "+2 V/nm", "r²SCAN+rVV10": 1.137, "rev-vdW-DF2": 1.028, "LDA": 0.98, "HSE06": 1.49}], "agreement": {"margin": 0.003, "all methods": {"on_each_member's_sign": {"agree": 7, "disagree": 0}, "on_each_pair's_order": {"agree": 17, "disagree": 3, "too_close_to_tell": 1}}, "rev-vdW-DF2 against r²SCAN+rVV10": {"on_each_member's_sign": {"agree": 7, "disagree": 0}, "on_each_pair's_order": {"agree": 18, "disagree": 1, "too_close_to_tell": 2}, "mean_difference": -0.174, "mean_absolute_difference_as_percent_of_the_mean_size": 13.3, "mean_absolute_difference_in_changes_between_members_as_percent_of_their_mean_size": 43.5}, "LDA against r²SCAN+rVV10": {"on_each_member's_sign": {"agree": 7, "disagree": 0}, "on_each_pair's_order": {"agree": 17, "disagree": 3, "too_close_to_tell": 1}, "mean_difference": -0.237, "mean_absolute_difference_as_percent_of_the_mean_size": 18.1, "mean_absolute_difference_in_changes_between_members_as_percent_of_their_mean_size": 56.7}, "HSE06 against r²SCAN+rVV10": {"on_each_member's_sign": {"agree": 3, "disagree": 0}, "on_each_pair's_order": {"agree": 3, "disagree": 0}, "mean_difference": 0.369, "mean_absolute_difference_as_percent_of_the_mean_size": 29.3, "mean_absolute_difference_in_changes_between_members_as_percent_of_their_mean_size": 20.6}}}]}